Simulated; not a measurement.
{"property": "binding of a point defect to a dislocation", "host": "Al", "host_structure": "fcc", "dislocation": "1/2⟨110⟩ 60° dislocation", "burgers_vector": "1/2⟨110⟩, 2.84 Å long", "line": "⟨110⟩", "glide_plane": "{111}", "defect": "Cr in place of Al", "series": ["Substitutes for Al, and its vacancy, at the 1/2⟨110⟩ 60° dislocation in Al, by defect", "Cr in place of Al at the dislocations of Al, by dislocation", "Substitutional Cr at the 1/2⟨110⟩ 60° dislocation in fcc elements, by host"], "definition": "The defect's energy in the perfect crystal less that at its best place found at the core, each over the same cell without it, so that a positive value means attraction. The defect is defined by the atoms added and removed, and may take any shape.", "cell": "A periodic cell of 630 atoms, 8.5 Å long along the line, has two straight dislocations of opposite sign. Each lies 24 Å from the nearest other, and the cell was strained to cancel its mean normal stresses across the line, which leaves shear stresses of up to 0.4 GPa. Like dislocations repeat every 43 Å on a glide plane, which makes a split or spread core narrower than a lone one. One dislocation takes the defect.", "method": "Plane-wave PAW DFT in our DFT code, at 0 K, with no vibrations or spin–orbit coupling. Every run has a cutoff of 330 eV (the middle of its fade, and below the program's default for many elements) and Gaussian smearing of 0.25 eV. PBEsol relaxed the structures, at its own lattice. The values in r²SCAN and RPBE are single points on those, scaled to each one's own volume. Each supercell's energy follows our DFT code's search for lower electronic states, magnetic ones included. The reference is a perfect supercell of 243 atoms with the same length along the line. Forces are under 0.02 eV/Å, with the atoms over 11 Å across the line from the defect held, on a 1×1×2 k-mesh that is shifted by a quarter step. Half-shifted meshes of 2×2×7 and 3×3×7 in the two cells, run from the same moments with no new search, change PBEsol's binding by +0.07 eV, which is added to each method's value. They also decide between places within 0.08 eV.", "search": "At the core the learned potential PET-OMat made 39 relaxations, from unlike sites and from random leaps. DFT relaxed 5 structures: the lowest of those and some sites picked for their strain or bonding. The perfect crystal was searched likewise, with 1 in DFT.", "known_errors": "This kind of calculation narrowly missed its check against measurements. r²SCAN gave 9 of 13 bindings within a factor of 1.5 (median error 18%), while H in Al, N in Fe, O in Ta and Ag in Al were 36 to 70% too weak. Differences between like cases had 13 of 16 signs right, but a median error of 53%, where 50% was allowed. That covers only the hosts Al, Fe, Ni, Cu, Ag, Ta and W. In a test with embedded-atom potentials, this cell bound a vacancy 15% more strongly in Al and 26% more strongly in Cu than a cell over twice as wide. In 5 DFT repeats, a line at least half as long again changed the binding by 0.015 eV (3%) on average. In 11 random cases, a search twice as wide and from another seed changed none by over 0.03 eV (3%). On nine bindings in Al, Cu, Mo and W, eight of them in smaller cells, r²SCAN in VASP differed by 0.012 eV (2%) on average, and by at most 0.035 eV (9%). On 27 in Al, Nb and Ta it differed by 0.029 eV (4%) on average, and most for Fe, whose moments differed too: by 0.12 eV (14%) in Ta, and by 0.23 eV in Nb, where our DFT code found no binding. In 58 tests of r²SCAN, PBEsol and RPBE on small cells, these settings gave forces within 0.5% of those at 600 eV with the default cores.", "doubts": ["Some of these results are doubtful; see the notes after them."], "binding_energy_eV": {"PBEsol": 0.15, "r²SCAN": 0.04, "RPBE": 0.1}, "agreement": "All find attraction. They span 0.11 eV, or 114% of their mean size.", "by_place": {"about": "PBEsol's binding at each unlike place that it relaxed, on the relaxations' mesh, plus the finer meshes' change of the best place's binding. So the other rows can be 0.1 eV off.", "columns": ["x from the core's middle (Å)", "y", "the clean site's volume (% over the crystal's)", "nearest atoms", "binding (eV)"], "rows": [[-2.6, -1.1, -2.3, "11 Al at 2.60–2.76 Å", 0.15], [-0.2, -1.1, -1.8, "11 Al at 2.59–2.75 Å", 0.09], [-1.8, -3.4, -2.6, "12 Al at 2.66–2.80 Å", 0.07], [6.2, -12.6, -0.1, "12 Al at 2.72–2.76 Å", 0.03, "between the dislocations"], [-2.9, 1.4, 8.2, "12 Al at 2.66–2.96 Å", -0.37]]}, "structures_in_PBEsol": {"about": "Of the main states. Atoms are given in Å from the guest, with z along the line, and at the core y normal to {111}. The crystal's nearest neighbours are 2.84 Å apart. A Löwdin charge depends on its basis, and suits only a comparison of the two places.", "clean_core": {"atoms_unlike_the_crystal's_by_common_neighbour_analysis_in_2.84_ang_of_line": {"hcp": 4, "other": 4}}, "at_the_core": {"ang_from_the_core's_middle": 2.9, "side": "the extra half-plane's (compressed)", "clean_site's_Voronoi_volume_percent_over_the_crystal's": -2.3, "nearest_atoms": "11 Al at 2.60–2.76 Å", "ang_off_its_site": 0.09, "host_atoms_that_moved_over_0.3_bonds": 0, "Lowdin_charge_e": 0.41, "moment_added_to_the_cell_muB": 0.0, "atoms": ["Cr 0.00 0.00 0.00", "Al 2.23 0.13 1.33", "Al -2.23 0.25 -1.32", "Al 2.22 0.16 -1.36", "Al -2.23 0.23 1.39", "Al -1.61 -2.10 -0.04", "Al 0.06 2.31 -1.28", "Al 0.74 -2.20 1.29", "Al 0.06 2.32 1.43", "Al 0.74 -2.20 -1.44", "Al -0.02 0.03 -2.75", "Al -0.01 -0.01 2.76", "Al -2.66 2.61 0.12", "Al 2.92 2.50 0.14", "Al 3.15 -2.28 -0.14", "Al -1.65 -2.23 2.81", "Al -1.65 -2.23 -2.89"]}, "in_the_perfect_crystal": {"nearest_atoms": "12 Al at 2.74–2.75 Å", "ang_off_its_site": 0.0, "host_atoms_that_moved_over_0.3_bonds": 0, "Lowdin_charge_e": 0.46, "moment_added_to_the_cell_muB": 0.6, "guest's_Hirshfeld_moment_muB": 0.68, "atoms": ["Cr 0.00 0.00 0.00", "Al 1.58 2.23 0.00", "Al -1.58 -2.23 0.00", "Al 2.37 0.00 -1.38", "Al -2.37 0.00 1.37", "Al 0.79 -2.23 1.38", "Al 2.37 0.01 1.37", "Al 0.79 -2.23 -1.38", "Al -0.79 2.23 1.38", "Al -0.79 2.23 -1.38", "Al -2.37 -0.01 -1.38", "Al 0.00 0.00 2.75", "Al 0.00 0.00 -2.75", "Al -1.66 -2.34 2.85", "Al 3.30 -2.33 0.00", "Al 1.66 2.34 -2.86", "Al 1.66 2.34 2.86", "Al -3.31 2.33 0.00", "Al -1.66 -2.34 -2.86"]}}, "notes_on_the_results": {"doubts": ["The defect's moment at the core is 2.1 μB in r²SCAN, but its structure was relaxed with 0.0.", "The defect's moment in the perfect crystal is 2.3 μB in r²SCAN, but its structure was relaxed with 0.6."]}, "run_times": ["PBEsol relaxation of the host alone in the dipole's cell, with a search for lower electronic states, in our DFT code (630 atoms): 513 s on 32 vCPUs (AMD EPYC).", "a search of a defect's sites and shapes, with the learned potential PET-OMat, 2 runs (243 to 630 atoms): 60 to 85 s each on 16 vCPUs (AMD EPYC).", "PBEsol relaxation of the defect in the dipole's cell, with a search for lower electronic states, in our DFT code, 5 runs (630 atoms): 65 to 86 s each on one H100.", "PBEsol single point of the host alone in the dipole's cell, on a finer mesh, in our DFT code (630 atoms): 22 s on one H100.", "PBEsol single point of the defect in the dipole's cell, on a finer mesh, in our DFT code, 3 runs (630 atoms): 29 to 118 s each on one H100.", "r²SCAN single point of the defect in the dipole's cell, with a search for lower electronic states, in our DFT code (630 atoms): 45 s on one H100.", "r²SCAN single point of the host alone in the dipole's cell, with a search for lower electronic states, in our DFT code (630 atoms): 591 s on 32 vCPUs (AMD EPYC).", "RPBE single point of the defect in the dipole's cell, with a search for lower electronic states, in our DFT code (630 atoms): 52 s on one H100.", "RPBE single point of the host alone in the dipole's cell, with a search for lower electronic states, in our DFT code (630 atoms): 409 s on 32 vCPUs (AMD EPYC).", "PBEsol relaxation of the host alone in the perfect supercell, with a search for lower electronic states, in our DFT code (243 atoms): 136 s on 8 vCPUs (AMD EPYC).", "PBEsol relaxation of the defect in the perfect supercell, with a search for lower electronic states, in our DFT code (243 atoms): 24 s on one H100.", "PBEsol single point of the host alone in the perfect supercell, on a finer mesh, in our DFT code (243 atoms): 67 s on 32 vCPUs (AMD EPYC).", "PBEsol single point of the defect in the perfect supercell, on a finer mesh, in our DFT code (243 atoms): 38 s on one H100.", "r²SCAN single point of the defect in the perfect supercell, with a search for lower electronic states, in our DFT code (243 atoms): 31 s on one H100.", "r²SCAN single point of the host alone in the perfect supercell, with a search for lower electronic states, in our DFT code (243 atoms): 176 s on 8 vCPUs (AMD EPYC).", "RPBE single point of the defect in the perfect supercell, with a search for lower electronic states, in our DFT code (243 atoms): 13 s on one H100.", "RPBE single point of the host alone in the perfect supercell, with a search for lower electronic states, in our DFT code (243 atoms): 156 s on 8 vCPUs (AMD EPYC)."]}